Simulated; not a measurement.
{"material": "Fddd TiGe₂(010) on P6₃/mmc BN(0001)", "family": "metals on semiconductors and insulators", "design": {"substrate": "BN", "film": "TiGe2", "fit": 1}, "method": "One abrupt interface between two stoichiometric slabs in vacuum, at 0 K, with the film strained to the substrate. Indices are on the axes of each space group's standard setting. Each crystal was relaxed beforehand in r²SCAN+rVV10 in VASP. The learned potential PET-MAD ranked its faces and endings, and with D3 chose the arrangement, and but for magnetic metals and some other magnets set the film's thinning and inner displacements and each slab's far face, which DFT holds as they are. r²SCAN+rVV10 in our DFT code (PAW, 480 eV, dipole correction) relaxed up to 6 Å on each side of the interface, and the same atoms of each slab alone, for up to three pairs of endings. The values are those of the pair with the highest work of separation less the cost of its two cuts, which is the potential's less what the bare slabs gain in DFT. Band edges are those of the unstrained bulk crystals in HSE06, plus any spin–orbit shift from r²SCAN in VASP, lined up by the atoms' potentials in each slab's middle, and followed to the interface along any field there.", "check_against_measurements": {"summary": "The barriers were compared with published measurements on 249 pairs, whatever face was measured and with a pair's two barriers related by its measured gap, and were 0.45 eV off for electrons and 0.53 for holes (root mean square), with the largest misses on wide gaps. Their differences between two substrates under one metal beat predicting none, though for electrons only narrowly without the gaps of over 5 eV, but those between two metals on one substrate didn't: they were 0.44 eV off against 0.38, though 70% of those measured at 0.2 eV or more had the right sign. The works were compared with those of 62 pairs, mostly from liquid drops on ceramics or glass and then raised by 28% (the median by which the solid metals' calculated surface energies exceed their liquids' measured surface tensions), and were 0.76 J/m² too high on average, most of all on nitrides, SiC and diamond, and their differences were worse than predicting none (1.04 against 0.54 J/m²). The dipole is unchecked. Where two metals' barriers were calculated to differ by 0.65 eV or more, the measured difference was typically a third of that, so a ranking of metals is the calculation's, and may not hold in real contacts. The 25 electron barriers that were calculated at 0.6 eV or less, with 1.5 eV or more for holes, were 0.5 eV too low on average. About a fifth of the library was added after this comparison: most of its magnets, ordered alloys and semimetals, every crystal of over 24 atoms, and those with Pr, Nd or a noble gas. Eleven electron barriers with those metals, seven of them Cr's, were then 0.77 eV off, or 0.43 without Cr on BN, which was 2.2 eV too low. Three more were stopped unfinished.", "properties": {"electron barrier": {"bar": "missed, with an error in a change of substrate of 0.63 eV, against a bar of 0.40 and 1.31 for predicting no change", "least_change_taken_as_resolved": "0.65 eV"}, "hole barrier": {"bar": "missed, with an error in a change of substrate of 0.80 eV, against a bar of 0.40 and 1.71 for predicting no change", "least_change_taken_as_resolved": "0.8 eV"}}, "failed": {"a barrier's change between two metals on one substrate": "an error of 0.44 eV, against a bar of 0.40 and 0.38 for predicting no change", "work of separation": "an error in a change of 1.04 J/m², against a bar of 0.45 and 0.54 for predicting no change"}}, "known_limit": "Against measurements of liquid metals on crystals with a gap, this method's works of separation did worse than predicting no change. They are those of ideal, clean faces, and can be many times the measured ones, above all on diamond, SiC and nitrides.", "warnings": ["Nothing tests how far the two crystals would react in time, or whether this interface could be grown. Other faces, endings or oxygen contents can give very different values."], "substrate": {"formula": "BN", "space_group": "P6_3/mmc", "lattice_lengths_A": [2.502, 2.502, 6.471], "face": "(0001)", "cells_in_the_ending": 1, "outer_planes_before_relaxing": "BN, BN at 3.2 Å", "on_the_relaxed_bare_face": "each element's outermost atom lies at a depth of 0.0 Å for B and 0.0 Å for N", "hse06_gap_eV": 5.52, "r2scan_rvv10_gap_without_spin_orbit_coupling_eV": 4.72, "spin_orbit_coupling_included": false, "bare_ionisation_energy_eV": 6.59, "bare_electron_affinity_eV": 1.07}, "film": {"formula": "TiGe2", "space_group": "Fddd", "lattice_lengths_A": [5.016, 8.589, 8.74], "face": "(010)", "cells_in_the_ending": 1, "outer_planes_before_relaxing": "Ge, Ti at 0.7 Å, Ge at 1.4 Å, Ge at 2.1 Å", "on_the_relaxed_bare_face": "each element's outermost atom lies at a depth of 0.0 Å for Ge and 0.7 Å for Ti", "note": "The lattice lengths are the unstrained crystal's, and the bare levels the strained film's.", "bare_work_function_eV": 4.68}, "fit": "1 cell of TiGe₂(010) on 4 of BN(0001), with [10-1] along [11-20], in 21.7 Å² and 66 atoms; the film is strained by −0.2% and −0.8% in the plane and +0.5% along its normal", "values": {"electron_barrier_eV": 3.2, "hole_barrier_eV": 2.32, "work_of_separation_J_per_m2": 0.32, "shortest_distance_across_A": 3.4, "interface_dipole_eV": 0.41}, "standard_errors": {}, "definitions": {"electron_barrier_eV": "The substrate's conduction edge less the Fermi level.", "hole_barrier_eV": "The Fermi level less the substrate's valence edge.", "work_of_separation_J_per_m2": "The energy to part the interface into two relaxed slabs, with the film still strained.", "shortest_distance_across_A": "The shortest distance between an atom of the substrate and one of the film.", "interface_dipole_eV": "How far joining raises the film's levels against the substrate's, from where a common vacuum level puts them."}, "search": ["the learned potential PET-MAD, with D3's dispersion, relaxed 32 placings, and has a work of separation of 0.34 J/m² for this one", "BN ends, before relaxing and in one cell of its face, in BN, BN at 3.2 Å", "TiGe₂ ends, before relaxing and in one cell of its face, in Ge, Ti at 0.7 Å, Ge at 1.4 Å, Ge at 2.1 Å"], "other_endings": [], "bonding": "shortest distance across 3.40 Å (Ge–N, the film's atom first); contacts within 1.17 times their covalent radii and 0.7 Å of both atoms' shortest: none", "structure": {"cell_A": [[5.005, 0.0, 0.0], [-2.502, 4.334, 0.0], [0.0, 0.0, 46.08]], "symbols": "B N B N B N B N B N B N B N B N B N B N B N B N B N B N B N B N B N B N B N B N B N B N B N B N Ge Ti Ge Ge Ti Ge Ge Ti Ge Ge Ti Ge Ge Ti Ge Ge Ti Ge", "substrate_atoms": 48, "positions_from_the_learned_potential_A": [[0.02, 1.44, 7.12], [1.27, 0.72, 7.12], [1.24, 0.71, 10.44], [-0.01, 1.44, 10.44], [0.0, 1.44, 13.81], [1.25, 0.72, 13.81], [1.25, 0.72, 17.04], [0.0, 1.44, 17.04], [0.02, 1.45, 20.4], [1.27, 0.73, 20.4], [1.28, 0.74, 23.69], [0.03, 1.46, 23.7], [-1.23, 3.61, 7.12], [0.02, 2.89, 7.12], [-0.01, 2.88, 10.44], [-1.26, 3.6, 10.44], [-1.25, 3.61, 13.81], [0.0, 2.89, 13.81], [0.0, 2.89, 17.04], [-1.25, 3.61, 17.04], [-1.23, 3.62, 20.4], [0.02, 2.9, 20.4], [0.03, 2.9, 23.7], [-1.23, 3.62, 23.7], [2.52, 1.44, 7.12], [3.77, 0.72, 7.12], [3.74, 0.71, 10.44], [2.49, 1.44, 10.44], [2.5, 1.44, 13.81], [3.75, 0.72, 13.81], [3.75, 0.72, 17.04], [2.5, 1.44, 17.04], [2.52, 1.45, 20.4], [3.77, 0.73, 20.4], [3.78, 0.73, 23.7], [2.53, 1.46, 23.67], [1.27, 3.61, 7.12], [2.52, 2.89, 7.12], [2.49, 2.88, 10.44], [1.24, 3.6, 10.44], [1.25, 3.61, 13.81], [2.5, 2.89, 13.81], [2.5, 2.89, 17.04], [1.25, 3.61, 17.04], [1.27, 3.62, 20.4], [2.52, 2.9, 20.4], [2.53, 2.9, 23.69], [1.28, 3.62, 23.7], [-1.58, 3.75, 38.96], [2.17, 1.59, 38.23], [-0.33, 1.59, 37.74], [0.92, 3.75, 37.11], [-1.59, 3.76, 36.18], [2.16, 1.59, 35.5], [-0.34, 1.59, 34.85], [0.92, 3.76, 34.12], [-1.59, 3.76, 33.4], [2.17, 1.59, 32.66], [-0.34, 1.6, 31.93], [0.92, 3.76, 31.22], [-1.58, 3.76, 30.57], [2.15, 1.6, 29.86], [-0.35, 1.59, 28.96], [0.98, 3.7, 28.32], [-1.51, 3.84, 27.83], [2.5, 1.56, 27.09]], "relaxed_positions_A": [[0.02, 1.44, 7.12], [1.27, 0.72, 7.12], [1.24, 0.71, 10.44], [-0.01, 1.44, 10.44], [0.0, 1.44, 13.81], [1.25, 0.72, 13.81], [1.25, 0.72, 17.04], [0.0, 1.44, 17.04], [0.02, 1.45, 20.37], [1.27, 0.73, 20.36], [1.28, 0.73, 23.68], [0.03, 1.45, 23.68], [-1.23, 3.61, 7.12], [0.02, 2.89, 7.12], [-0.01, 2.88, 10.44], [-1.26, 3.6, 10.44], [-1.25, 3.61, 13.81], [0.0, 2.89, 13.81], [0.0, 2.89, 17.04], [-1.25, 3.61, 17.04], [-1.23, 3.62, 20.36], [0.02, 2.9, 20.37], [0.03, 2.9, 23.69], [-1.22, 3.62, 23.7], [2.52, 1.44, 7.12], [3.77, 0.72, 7.12], [3.74, 0.71, 10.44], [2.49, 1.44, 10.44], [2.5, 1.44, 13.81], [3.75, 0.72, 13.81], [3.75, 0.72, 17.04], [2.5, 1.44, 17.04], [2.52, 1.45, 20.37], [3.77, 0.73, 20.36], [3.78, 0.73, 23.68], [2.53, 1.45, 23.66], [1.27, 3.61, 7.12], [2.52, 2.89, 7.12], [2.49, 2.88, 10.44], [1.24, 3.6, 10.44], [1.25, 3.61, 13.81], [2.5, 2.89, 13.81], [2.5, 2.89, 17.04], [1.25, 3.61, 17.04], [1.27, 3.62, 20.36], [2.52, 2.9, 20.36], [2.53, 2.9, 23.68], [1.28, 3.62, 23.68], [-1.54, 3.76, 38.94], [2.21, 1.6, 38.21], [-0.3, 1.59, 37.72], [0.96, 3.76, 37.09], [-1.55, 3.76, 36.16], [2.2, 1.59, 35.48], [-0.3, 1.6, 34.83], [0.96, 3.76, 34.1], [-1.55, 3.76, 33.38], [2.21, 1.6, 32.64], [-0.3, 1.6, 31.82], [0.96, 3.76, 31.19], [-1.54, 3.77, 30.51], [2.2, 1.6, 29.85], [-0.31, 1.59, 28.91], [0.97, 3.74, 28.21], [-1.53, 3.78, 27.77], [2.27, 1.59, 27.04]], "largest_force_eV_per_A": 0.036}, "run_times": ["structure search with the learned potential PET-MAD and D3 (66 atoms): 236 s on 16 vCPUs (AMD EPYC).", "r²SCAN+rVV10 potentials and edges of a bulk crystal in our DFT code (4 atoms): 3 s on 16 vCPUs (AMD EPYC).", "HSE06 band edges of a bulk crystal in our DFT code (4 atoms): 4 s on 16 vCPUs (AMD EPYC).", "r²SCAN+rVV10 relaxation of a slab in our DFT code, 3 runs (18 to 66 atoms): 29 to 145 s each on 16 vCPUs (AMD EPYC, Intel Xeon).", "r²SCAN+rVV10 single point of a slab in our DFT code, 3 runs (18 to 66 atoms): 39 to 88 s each on 16 vCPUs (Intel Xeon)."]}